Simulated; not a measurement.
{"material": "Fm-3m NaCl(100) on F-43m AlAs(100)", "family": "junctions of semiconductors and insulators", "design": {"substrate": "AlAs", "film": "NaCl", "fit": 1}, "method": "One abrupt interface between two stoichiometric slabs in vacuum, at 0 K, with the film strained to the substrate. Indices are on the axes of each space group's standard setting. Each crystal was relaxed beforehand in r²SCAN+rVV10 in VASP. The learned potential PET-MAD ranked its faces and endings, and with D3 chose the arrangement, and but for magnetic metals and some other magnets set the film's thinning and inner displacements and each slab's far face, which DFT holds as they are. r²SCAN+rVV10 in our DFT code (PAW, 480 eV, dipole correction) relaxed up to 6 Å on each side of the interface, and the same atoms of each slab alone, for up to three pairs of endings. The values are those of the pair with the highest work of separation less the cost of its two cuts, which is the potential's less what the bare slabs gain in DFT. Band edges are those of the unstrained bulk crystals in HSE06, plus any spin–orbit shift from r²SCAN in VASP, lined up by the atoms' potentials in each slab's middle, and followed to the interface along any field there.", "check_against_measurements": {"summary": "The valence offsets were compared with published measurements on 103 pairs, whatever face was measured, and the conduction offsets on 40, many of them derived from measured gaps. They were 0.91 and 0.93 eV off (root mean square). Half of the valence offsets were within 0.38 eV, but 19 missed by over 1 eV, and the worst by 3.9 eV. Sorted afterwards, those with a face that is said to be made neutral by a partly filled plane, or with a warning of a field, did no better than predicting no change, and those with a gap of over 6 eV were about 1.2 eV off. The work and the dipole are unchecked. About a fifth of the library was added after this comparison: most of its magnets, ordered alloys and semimetals, every crystal of over 24 atoms, and those with Pr, Nd or a noble gas.", "properties": {"valence offset": {"bar": "missed, with a mean error in a change of 0.92 eV, against a bar of 0.35 and 1.76 for predicting no change", "least_change_taken_as_resolved": "0.95 eV"}, "conduction offset": {"bar": "missed, with a mean error in a change of 0.70 eV, against a bar of 0.35 and 1.42 for predicting no change", "least_change_taken_as_resolved": "0.95 eV"}}}, "known_limit": "Our DFT code often warns that a k-mesh, which is shifted off Γ, lacks the crystal's symmetry. For 107 bulk crystals with that warning, the HSE06 gaps were within 0.1 eV of VASP's. Its effect on the slabs is untested.", "warnings": ["Nothing tests how far the two crystals would react in time, or whether this interface could be grown. Other faces, endings or oxygen contents can give very different values."], "caution": "Some of these results are doubtful; see the notes after them.", "substrate": {"formula": "AlAs", "space_group": "F-43m", "lattice_lengths_A": [5.667, 5.667, 5.667], "face": "(100)", "cells_in_the_ending": 2, "outer_planes_before_relaxing": "Al, As₂ at 1.4 Å, Al₂ at 2.8 Å", "on_the_relaxed_bare_face": "each element's outermost atom lies at a depth of 0.0 Å for As and 0.1 Å for Al", "hse06_gap_eV": 1.98, "r2scan_rvv10_gap_without_spin_orbit_coupling_eV": 1.76, "spin_orbit_coupling_included": true, "bare_ionisation_energy_eV": 5.73, "bare_electron_affinity_eV": 3.75}, "film": {"formula": "NaCl", "space_group": "Fm-3m", "lattice_lengths_A": [5.551, 5.551, 5.551], "face": "(100)", "cells_in_the_ending": 1, "outer_planes_before_relaxing": "NaCl, NaCl at 2.8 Å", "on_the_relaxed_bare_face": "each element's outermost atom lies at a depth of 0.0 Å for Cl and 0.1 Å for Na", "note": "The lattice lengths are the unstrained crystal's, and the bare levels the strained film's.", "hse06_gap_eV": 6.69, "r2scan_rvv10_gap_without_spin_orbit_coupling_eV": 6.02, "spin_orbit_coupling_included": false, "bare_ionisation_energy_eV": 7.54, "bare_electron_affinity_eV": 0.85}, "fit": "2 cells of NaCl(100) on 2 of AlAs(100), with [010] along [001], in 32.1 Å² and 56 atoms; the film is strained by +2.1% and +2.1% in the plane and −0.6% along its normal", "values": {"valence_offset_eV": -4.18, "conduction_offset_eV": 0.52, "work_of_separation_J_per_m2": 0.47, "shortest_distance_across_A": 2.82, "interface_dipole_eV": -2.38, "alignment": "straddling (type I), with the lower conduction edge in AlAs and the higher valence edge in AlAs"}, "standard_errors": {}, "definitions": {"valence_offset_eV": "The film's valence edge less the substrate's.", "conduction_offset_eV": "The film's conduction edge less the substrate's.", "work_of_separation_J_per_m2": "The energy to part the interface into two relaxed slabs, with the film still strained.", "shortest_distance_across_A": "The shortest distance between an atom of the substrate and one of the film.", "interface_dipole_eV": "How far joining raises the film's levels against the substrate's, from where a common vacuum level puts them."}, "search": ["the learned potential PET-MAD, with D3's dispersion, relaxed 32 placings of 2 pairs of endings, and has a work of separation of 0.61 J/m² for this one", "AlAs(100) is made neutral by a partly filled outer plane, and ends, before relaxing and in 2 cells of its face, in Al, As₂ at 1.4 Å, Al₂ at 2.8 Å", "NaCl ends, before relaxing and in one cell of its face, in NaCl, NaCl at 2.8 Å"], "other_endings": ["in the same DFT with AlAs ending in As, Al₂ at 1.4 Å, As₂ at 2.8 Å, which ranks 0.61 J/m² behind: valence offset −0.89 eV, conduction offset +3.82 eV, dipole −0.01 eV and work of separation 0.17 J/m², with a bare ionisation energy of 6.66 eV for AlAs and Cl–As nearest across (its joined cell's furthest atom, of Al, moved 0.54 Å; less sure, for states deep in a bare slab's gap)"], "bonding": "shortest distance across 2.82 Å (Cl–Al, the film's atom first); contacts within 1.17 times their covalent radii and 0.7 Å of both atoms' shortest: Na–As 6.2 per nm² at 2.88 Å, Na–Al 6.2 per nm² at 3.22 Å", "structure": {"cell_A": [[4.007, 4.007, 0.0], [-4.007, 4.007, 0.0], [0.0, 0.0, 50.4]], "symbols": "Al As As Al Al As As Al Al As As Al Al As As Al Al As As Al Al As As Al Al As As Al Na Cl Na Cl Na Cl Na Cl Na Cl Na Cl Na Cl Na Cl Na Cl Na Cl Na Cl Na Cl Na Cl Na Cl", "substrate_atoms": 28, "positions_from_the_learned_potential_A": [[-2.0, 6.01, 7.15], [-2.0, 3.73, 6.97], [2.0, 4.29, 6.97], [0.0, 8.01, 8.44], [-0.0, 4.0, 8.44], [-0.02, 6.01, 9.89], [0.01, 2.0, 9.89], [-2.0, 6.01, 11.3], [2.0, 6.01, 11.3], [-2.0, 4.01, 12.72], [2.0, 4.01, 12.72], [-0.0, 0.0, 14.14], [0.0, 4.01, 14.14], [-0.0, 6.01, 15.55], [0.0, 2.0, 15.55], [-2.0, 6.01, 16.97], [-2.0, 2.0, 16.97], [-2.0, 4.01, 18.39], [2.0, 4.01, 18.39], [-0.0, 0.0, 19.81], [-0.0, 4.01, 19.81], [0.0, 6.01, 21.21], [0.0, 2.01, 21.2], [2.0, 2.01, 22.64], [-2.0, 2.01, 22.64], [-2.23, 4.01, 24.06], [2.22, 4.01, 24.06], [0.0, 4.01, 24.82], [-2.0, 4.0, 43.33], [0.0, 1.99, 43.43], [0.01, 2.0, 40.64], [2.01, 4.0, 40.61], [-2.0, 4.0, 37.86], [0.0, 2.0, 37.86], [0.0, 2.0, 35.1], [2.0, 4.0, 35.1], [-2.0, 4.0, 32.35], [0.0, 2.0, 32.35], [0.01, 2.1, 29.64], [-2.09, 4.01, 29.55], [-2.34, 4.0, 26.88], [0.0, 2.32, 26.75], [2.01, 4.0, 43.33], [0.0, 6.0, 43.43], [0.01, 6.01, 40.64], [-2.0, 4.0, 40.61], [2.0, 4.0, 37.86], [0.0, 6.0, 37.86], [0.0, 6.0, 35.1], [-2.0, 4.0, 35.1], [2.0, 4.0, 32.35], [0.0, 6.0, 32.35], [-0.0, 5.92, 29.64], [2.09, 4.01, 29.55], [2.35, 4.02, 26.88], [-0.0, 5.7, 26.75]], "relaxed_positions_A": [[-2.0, 6.01, 7.15], [-2.0, 3.73, 6.97], [2.0, 4.29, 6.97], [0.0, 8.01, 8.44], [-0.0, 4.0, 8.44], [-0.02, 6.01, 9.89], [0.01, 2.0, 9.89], [-2.0, 6.01, 11.3], [2.0, 6.01, 11.3], [-2.0, 4.01, 12.72], [2.0, 4.01, 12.72], [0.0, 0.0, 14.14], [0.0, 4.01, 14.14], [0.0, 6.01, 15.55], [0.0, 2.0, 15.55], [-2.0, 6.01, 16.97], [-2.0, 2.0, 16.97], [-2.0, 4.01, 18.39], [2.0, 4.01, 18.39], [0.0, -0.0, 19.81], [0.0, 4.01, 19.8], [-0.0, 6.01, 21.22], [0.0, 2.01, 21.22], [2.0, 2.0, 22.65], [-2.0, 2.0, 22.65], [-2.25, 4.01, 24.09], [2.25, 4.01, 24.09], [0.0, 4.0, 24.69], [-2.0, 4.0, 43.43], [0.0, 2.0, 43.54], [0.01, 2.01, 40.75], [2.01, 4.0, 40.71], [-2.0, 4.01, 37.97], [0.0, 2.0, 37.97], [0.0, 2.0, 35.21], [2.0, 4.01, 35.21], [-2.0, 4.01, 32.45], [0.0, 2.0, 32.45], [0.0, 2.08, 29.69], [-2.07, 4.01, 29.7], [-2.27, 4.0, 26.97], [0.0, 2.25, 26.9], [2.01, 4.0, 43.43], [0.0, 6.01, 43.54], [0.01, 6.01, 40.75], [-2.0, 4.0, 40.71], [2.0, 4.01, 37.97], [0.0, 6.01, 37.97], [0.0, 6.01, 35.21], [-2.0, 4.01, 35.21], [2.0, 4.01, 32.45], [0.0, 6.01, 32.45], [-0.0, 5.93, 29.69], [2.07, 4.01, 29.7], [2.27, 4.01, 26.97], [0.0, 5.77, 26.9]], "largest_force_eV_per_A": 0.03}, "notes_on_the_results": {"warnings": ["AlAs's bare levels, and so the dipole, are those of its partly filled plane, and may be far from a real surface's. So may the line-up, where the crystals hardly bond.", "Alone, the slab of AlAs has rearranged, moving an atom of Al by 1.4 Å. Its bare levels are that slab's, and the work is measured against it."]}, "run_times": ["structure search with the learned potential PET-MAD and D3 (56 atoms): 63 s on 16 vCPUs (AMD EPYC).", "r²SCAN+rVV10 potentials and edges of a bulk crystal in our DFT code, 2 runs (2 atoms): 4 s each on 16 vCPUs (AMD EPYC).", "HSE06 band edges of a bulk crystal in our DFT code, 2 runs (2 atoms): 5 to 6 s each on 16 vCPUs (AMD EPYC, Intel Xeon).", "r²SCAN+rVV10 relaxation of a slab in our DFT code, 5 runs (28 to 56 atoms): 14 to 294 s each on 16 vCPUs (AMD EPYC, Intel Xeon).", "r²SCAN+rVV10 single point of a slab in our DFT code, 5 runs (28 to 56 atoms): 12 to 45 s each on 16 vCPUs (AMD EPYC, Intel Xeon)."]}